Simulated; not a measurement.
{"series": "The 180° wall on (010), with the tetragonal pattern reversed and the polar layers in register, which is locally Pbca, moving so that the threefold oxygens pass through the cations' plane, into the next tetrahedron along c, with Y in place of a cation, with a charge of −1, at (0, 0, 0) of the non-polar parent's cell, in a supercell of 168 sites", "what_changes": "the crystal", "about": "These values are gathered from the members' own records, and the series may have further members that aren't given here. A pair of members is compared in the methods that have both. The methods disagree on it if two put it in opposite orders, each by more than any stated margin, and it's otherwise too close to tell if one is within that margin. Signs are counted likewise. A percentage is null where the mean size is within the margin. Agreement between methods doesn't show that they're right.", "quantities": [{"quantity": "the defect's binding energy to the wall, in eV", "methods_and_checks": ["Plane-wave PAW DFT at 0 K in the DFT code. The structures are r²SCAN+rVV10's, and the other methods are single points on those, scaled to their own lattices. No measured binding energy was found. In cells of 1.5 to 2.25 times the area, those of 54 cases in wurtzites changed on average by 7% of their mean size (one more took another form), three in PbTiO₃ by 27% and nine in HfO₂ by 23%."], "members": [{"member": "HfO₂", "r²SCAN+rVV10": 0.042, "r²SCAN": 0.044, "PBEsol": 0.039, "LDA": 0.037, "HSE06": 0.044}, {"member": "Hf₀.₅Zr₀.₅O₂ (ordered, in planes that alternate along c)", "r²SCAN+rVV10": 0.042, "r²SCAN": 0.044, "PBEsol": 0.04, "LDA": 0.036, "HSE06": 0.045}, {"member": "ZrO₂", "r²SCAN+rVV10": 0.042, "r²SCAN": 0.044, "PBEsol": 0.04, "LDA": 0.036, "HSE06": 0.046}], "agreement": {"margin": 0.02, "all methods": {"on_each_member's_sign": {"agree": 3, "disagree": 0}, "on_each_pair's_order": {"agree": 0, "disagree": 0, "too_close_to_tell": 3}}, "r²SCAN against r²SCAN+rVV10": {"on_each_member's_sign": {"agree": 3, "disagree": 0}, "on_each_pair's_order": {"agree": 0, "disagree": 0, "too_close_to_tell": 3}, "mean_difference": 0.002, "mean_absolute_difference_as_percent_of_the_mean_size": 4.8, "mean_absolute_difference_in_changes_between_members_as_percent_of_their_mean_size": null}, "PBEsol against r²SCAN+rVV10": {"on_each_member's_sign": {"agree": 3, "disagree": 0}, "on_each_pair's_order": {"agree": 0, "disagree": 0, "too_close_to_tell": 3}, "mean_difference": -0.00233, "mean_absolute_difference_as_percent_of_the_mean_size": 5.6, "mean_absolute_difference_in_changes_between_members_as_percent_of_their_mean_size": null}, "LDA against r²SCAN+rVV10": {"on_each_member's_sign": {"agree": 3, "disagree": 0}, "on_each_pair's_order": {"agree": 0, "disagree": 0, "too_close_to_tell": 3}, "mean_difference": -0.00567, "mean_absolute_difference_as_percent_of_the_mean_size": 13.5, "mean_absolute_difference_in_changes_between_members_as_percent_of_their_mean_size": null}, "HSE06 against r²SCAN+rVV10": {"on_each_member's_sign": {"agree": 3, "disagree": 0}, "on_each_pair's_order": {"agree": 0, "disagree": 0, "too_close_to_tell": 3}, "mean_difference": 0.003, "mean_absolute_difference_as_percent_of_the_mean_size": 7.1, "mean_absolute_difference_in_changes_between_members_as_percent_of_their_mean_size": null}}}, {"quantity": "the barrier of the step through the defect, as the mean of its two directions, less the clean wall's, in eV", "methods_and_checks": ["Plane-wave PAW DFT at 0 K in the DFT code. The structures are r²SCAN+rVV10's, and the other methods are single points on those, scaled to their own lattices. These barriers are for a periodic cell, and none has been checked against a measurement. In AlN eight defects' effects on one changed by 100% of their mean size, on average, in a cell of twice the area."], "members": [{"member": "HfO₂", "r²SCAN+rVV10": 0.104, "r²SCAN": 0.124, "PBEsol": 0.102, "LDA": 0.08, "HSE06": 0.126}, {"member": "Hf₀.₅Zr₀.₅O₂ (ordered, in planes that alternate along c)", "r²SCAN+rVV10": 0.103, "r²SCAN": 0.122, "PBEsol": 0.101, "LDA": 0.078, "HSE06": 0.13}, {"member": "ZrO₂", "r²SCAN+rVV10": 0.08, "r²SCAN": 0.097, "PBEsol": 0.083, "LDA": 0.063, "HSE06": 0.108}], "agreement": {"margin": 0.02, "all methods": {"on_each_member's_sign": {"agree": 3, "disagree": 0}, "on_each_pair's_order": {"agree": 0, "disagree": 0, "too_close_to_tell": 3}}, "r²SCAN against r²SCAN+rVV10": {"on_each_member's_sign": {"agree": 3, "disagree": 0}, "on_each_pair's_order": {"agree": 2, "disagree": 0, "too_close_to_tell": 1}, "mean_difference": 0.0187, "mean_absolute_difference_as_percent_of_the_mean_size": 19.5, "mean_absolute_difference_in_changes_between_members_as_percent_of_their_mean_size": null}, "PBEsol against r²SCAN+rVV10": {"on_each_member's_sign": {"agree": 3, "disagree": 0}, "on_each_pair's_order": {"agree": 0, "disagree": 0, "too_close_to_tell": 3}, "mean_difference": -0.000333, "mean_absolute_difference_as_percent_of_the_mean_size": 2.4, "mean_absolute_difference_in_changes_between_members_as_percent_of_their_mean_size": null}, "LDA against r²SCAN+rVV10": {"on_each_member's_sign": {"agree": 3, "disagree": 0}, "on_each_pair's_order": {"agree": 0, "disagree": 0, "too_close_to_tell": 3}, "mean_difference": -0.022, "mean_absolute_difference_as_percent_of_the_mean_size": 23.0, "mean_absolute_difference_in_changes_between_members_as_percent_of_their_mean_size": null}, "HSE06 against r²SCAN+rVV10": {"on_each_member's_sign": {"agree": 3, "disagree": 0}, "on_each_pair's_order": {"agree": 1, "disagree": 0, "too_close_to_tell": 2}, "mean_difference": 0.0257, "mean_absolute_difference_as_percent_of_the_mean_size": 26.8, "mean_absolute_difference_in_changes_between_members_as_percent_of_their_mean_size": null}}}, {"quantity": "the highest climb to pass the defect, in the harder direction, less the clean wall's barrier, in eV", "methods_and_checks": ["Plane-wave PAW DFT at 0 K in the DFT code. The structures are r²SCAN+rVV10's, and the other methods are single points on those, scaled to their own lattices. These barriers are for a periodic cell, and none has been checked against a measurement. In AlN eight defects' effects on one changed by 100% of their mean size, on average, in a cell of twice the area."], "members": [{"member": "HfO₂", "r²SCAN+rVV10": 0.126, "r²SCAN": 0.141, "PBEsol": 0.122, "LDA": 0.116, "HSE06": 0.139}, {"member": "Hf₀.₅Zr₀.₅O₂ (ordered, in planes that alternate along c)", "r²SCAN+rVV10": 0.124, "r²SCAN": 0.139, "PBEsol": 0.121, "LDA": 0.103, "HSE06": 0.143}, {"member": "ZrO₂", "r²SCAN+rVV10": 0.096, "r²SCAN": 0.109, "PBEsol": 0.098, "LDA": 0.081, "HSE06": 0.116}], "agreement": {"margin": 0.02, "all methods": {"on_each_member's_sign": {"agree": 3, "disagree": 0}, "on_each_pair's_order": {"agree": 2, "disagree": 0, "too_close_to_tell": 1}}, "r²SCAN against r²SCAN+rVV10": {"on_each_member's_sign": {"agree": 3, "disagree": 0}, "on_each_pair's_order": {"agree": 2, "disagree": 0, "too_close_to_tell": 1}, "mean_difference": 0.0143, "mean_absolute_difference_as_percent_of_the_mean_size": 12.4, "mean_absolute_difference_in_changes_between_members_as_percent_of_their_mean_size": null}, "PBEsol against r²SCAN+rVV10": {"on_each_member's_sign": {"agree": 3, "disagree": 0}, "on_each_pair's_order": {"agree": 2, "disagree": 0, "too_close_to_tell": 1}, "mean_difference": -0.00167, "mean_absolute_difference_as_percent_of_the_mean_size": 2.6, "mean_absolute_difference_in_changes_between_members_as_percent_of_their_mean_size": null}, "LDA against r²SCAN+rVV10": {"on_each_member's_sign": {"agree": 3, "disagree": 0}, "on_each_pair's_order": {"agree": 2, "disagree": 0, "too_close_to_tell": 1}, "mean_difference": -0.0153, "mean_absolute_difference_as_percent_of_the_mean_size": 13.3, "mean_absolute_difference_in_changes_between_members_as_percent_of_their_mean_size": null}, "HSE06 against r²SCAN+rVV10": {"on_each_member's_sign": {"agree": 3, "disagree": 0}, "on_each_pair's_order": {"agree": 2, "disagree": 0, "too_close_to_tell": 1}, "mean_difference": 0.0173, "mean_absolute_difference_as_percent_of_the_mean_size": 15.0, "mean_absolute_difference_in_changes_between_members_as_percent_of_their_mean_size": null}}}]}